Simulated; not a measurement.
{"material": "P4/mbm Ta₃B₂(100) on I4/mmm Bi₂O₂Se(103)", "family": "metals on semiconductors and insulators", "design": {"substrate": "Bi2O2Se", "film": "Ta3B2", "fit": 1}, "method": "One abrupt interface between two stoichiometric slabs in vacuum, at 0 K, with the film strained to the substrate. Indices are on the axes of each space group's standard setting. Each crystal was relaxed beforehand in r²SCAN+rVV10 in VASP. The learned potential PET-MAD ranked its faces and endings, and with D3 chose the arrangement, and but for magnetic metals and some other magnets set the film's thinning and inner displacements and each slab's far face, which DFT holds as they are. r²SCAN+rVV10 in our DFT code (PAW, 480 eV, dipole correction) relaxed up to 6 Å on each side of the interface, and the same atoms of each slab alone, for up to three pairs of endings. The values are those of the pair with the highest work of separation less the cost of its two cuts, which is the potential's less what the bare slabs gain in DFT. Band edges are those of the unstrained bulk crystals in HSE06, plus any spin–orbit shift, lined up by the atoms' potentials in each slab's middle, and followed to the interface along any field there. The spin–orbit shifts of Bi₂O₂Se are HSE06's own, on that build. They're how far the whole zone's edges move, against the mean potential, when the coupling is turned on.", "check_against_measurements": {"summary": "The barriers were compared with published measurements on 249 pairs, whatever face was measured and with a pair's two barriers related by its measured gap, and were 0.45 eV off for electrons and 0.53 for holes (root mean square), with the largest misses on wide gaps. Their differences between two substrates under one metal beat predicting none, though for electrons only narrowly without the gaps of over 5 eV, but those between two metals on one substrate didn't: they were 0.44 eV off against 0.38, though 70% of those measured at 0.2 eV or more had the right sign. The works were compared with those of 62 pairs, mostly from liquid drops on ceramics or glass and then raised by 28% (the median by which the solid metals' calculated surface energies exceed their liquids' measured surface tensions), and were 0.76 J/m² too high on average, most of all on nitrides, SiC and diamond, and their differences were worse than predicting none (1.04 against 0.54 J/m²). The dipole is unchecked. Where two metals' barriers were calculated to differ by 0.65 eV or more, the measured difference was typically a third of that, so a ranking of metals is the calculation's, and may not hold in real contacts. The 25 electron barriers that were calculated at 0.6 eV or less, with 1.5 eV or more for holes, were 0.5 eV too low on average. About a fifth of the library was added after this comparison: most of its magnets, ordered alloys and semimetals, every crystal of over 24 atoms, and those with Pr, Nd or a noble gas. Eleven electron barriers with those metals, seven of them Cr's, were then 0.77 eV off, or 0.43 without Cr on BN, which was 2.2 eV too low. Three more were stopped unfinished.", "properties": {"electron barrier": {"bar": "missed, with an error in a change of substrate of 0.63 eV, against a bar of 0.40 and 1.31 for predicting no change", "least_change_taken_as_resolved": "0.65 eV"}, "hole barrier": {"bar": "missed, with an error in a change of substrate of 0.80 eV, against a bar of 0.40 and 1.71 for predicting no change", "least_change_taken_as_resolved": "0.8 eV"}}, "failed": {"a barrier's change between two metals on one substrate": "an error of 0.44 eV, against a bar of 0.40 and 0.38 for predicting no change", "work of separation": "an error in a change of 1.04 J/m², against a bar of 0.45 and 0.54 for predicting no change"}}, "known_limit": "Against measurements of liquid metals on crystals with a gap, this method's works of separation did worse than predicting no change. They are those of ideal, clean faces, and can be many times the measured ones, above all on diamond, SiC and nitrides. Our DFT code often warns that a k-mesh, which is shifted off Γ, lacks the crystal's symmetry. For 107 bulk crystals with that warning, the HSE06 gaps were within 0.1 eV of VASP's. Its effect on the slabs is untested.", "warnings": ["Nothing tests how far the two crystals would react in time, or whether this interface could be grown. Other faces, endings or oxygen contents can give very different values."], "caution": "Some of these results are doubtful; see the notes after them.", "substrate": {"formula": "Bi2O2Se", "space_group": "I4/mmm", "lattice_lengths_A": [3.884, 3.884, 12.224], "face": "(103)", "cells_in_the_ending": 1, "outer_planes_before_relaxing": "O, BiSe at 0.6 Å, Bi at 0.9 Å, O at 1.4 Å", "on_the_relaxed_bare_face": "each element's outermost atom lies at a depth of 0.0 Å for O, 0.6 Å for Bi and 0.8 Å for Se", "hse06_gap_eV": 0.86, "r2scan_rvv10_gap_without_spin_orbit_coupling_eV": 0.85, "spin_orbit_coupling_included": true, "bare_ionisation_energy_eV": 5.48, "bare_electron_affinity_eV": 4.62}, "film": {"formula": "Ta3B2", "space_group": "P4/mbm", "lattice_lengths_A": [6.169, 6.169, 3.28], "face": "(100)", "cells_in_the_ending": 1, "outer_planes_before_relaxing": "Ta, B at 0.7 Å, Ta at 1.1 Å, Ta at 2.0 Å", "on_the_relaxed_bare_face": "each element's outermost atom lies at a depth of 0.0 Å for Ta and 0.8 Å for B", "note": "The lattice lengths are the unstrained crystal's, and the bare levels the strained film's.", "bare_work_function_eV": 3.67}, "fit": "5 cells of Ta₃B₂(100) on 3 of Bi₂O₂Se(103), with [012] along [3-1-1], in 98.4 Å² and 220 atoms; the film is strained by +1.3% and −4.0% in the plane and +0.8% along its normal", "values": {"electron_barrier_eV": null, "hole_barrier_eV": null, "work_of_separation_J_per_m2": 3.2, "shortest_distance_across_A": 1.97, "interface_dipole_eV": null}, "standard_errors": {"work_of_separation_J_per_m2": 0.15, "electron_barrier_eV": null, "hole_barrier_eV": null, "interface_dipole_eV": null, "shortest_distance_across_A": 0.01}, "definitions": {"electron_barrier_eV": "The substrate's conduction edge less the Fermi level.", "hole_barrier_eV": "The Fermi level less the substrate's valence edge.", "work_of_separation_J_per_m2": "The energy to part the interface into two relaxed slabs, with the film still strained.", "shortest_distance_across_A": "The shortest distance between an atom of the substrate and one of the film.", "interface_dipole_eV": "How far joining raises the film's levels against the substrate's, from where a common vacuum level puts them.", "standard_errors": "Rough allowances for tied endings, a field in a slab, charge in r²SCAN's bands or a semimetal's gap on the k-mesh. They aren't statistical, and leave out the method's own error."}, "search": ["the learned potential PET-MAD, with D3's dispersion, relaxed 48 placings of 3 pairs of endings, and has a work of separation of 3.32 J/m² for this one", "Bi₂O₂Se ends, before relaxing and in one cell of its face, in O, BiSe at 0.6 Å, Bi at 0.9 Å, O at 1.4 Å", "Ta₃B₂ ends, before relaxing and in one cell of its face, in Ta, B at 0.7 Å, Ta at 1.1 Å, Ta at 2.0 Å"], "other_endings": null, "bonding": "shortest distance across 1.97 Å (Ta–O, the film's atom first); contacts within 1.17 times their covalent radii and 0.7 Å of both atoms' shortest: Ta–O 7.1 per nm² at 1.97–2.08 Å, B–Bi 3.0 per nm² at 2.41–2.55 Å, Ta–Se 6.1 per nm² at 2.60–2.69 Å, Ta–Bi 4.1 per nm² at 2.85–3.16 Å", "structure": {"cell_A": [[1.942, 8.444, 0.0], [-11.653, 0.0, 0.0], [0.0, 0.0, 48.0]], "symbols": "O Bi Se Bi O O Bi Se Bi O O Bi Se Bi O O Bi Se Bi O O Bi Se Bi O O Bi Se Bi O O Bi Se Bi O O Bi Se Bi O O Bi Se Bi O O Bi Se Bi O O Bi Se Bi O O Bi Se Bi O O Bi Se Bi O O Bi Se Bi O O Bi Se Bi O O Bi Se Bi O O Bi Se Bi O O Bi Se Bi O O Bi Se Bi O O Bi Se Bi O O Bi Se Bi O O Bi Se Bi O O Bi Se Bi O O Bi Se Bi O B Ta Ta B Ta B Ta Ta B Ta B Ta Ta B Ta B Ta Ta B Ta B Ta Ta B Ta B Ta Ta B Ta B Ta Ta B Ta B Ta Ta B Ta B Ta Ta B Ta B Ta Ta B Ta B Ta Ta B Ta B Ta Ta B Ta B Ta Ta B Ta B Ta Ta B Ta B Ta Ta B Ta B Ta Ta B Ta B Ta Ta B Ta B Ta Ta B Ta B Ta Ta B Ta B Ta Ta B Ta", "substrate_atoms": 120, "positions_from_the_learned_potential_A": [[-5.86, 6.69, 6.54], [-5.85, 4.45, 7.07], [-7.78, 1.99, 7.33], [-7.85, 7.52, 7.37], [-7.79, 5.38, 7.88], [-5.84, 4.14, 9.26], [-5.83, 1.85, 9.67], [-5.8, 7.63, 9.9], [-7.78, 4.98, 10.22], [-7.78, 2.8, 10.69], [-5.83, 1.41, 12.05], [-7.77, 7.6, 12.58], [-5.83, 4.96, 12.75], [-7.77, 2.32, 12.92], [-7.77, 0.07, 13.46], [-7.77, 7.17, 14.86], [-7.77, 4.92, 15.4], [-5.83, 2.28, 15.56], [-5.83, 8.08, 15.73], [-5.83, 5.83, 16.27], [-7.77, 4.49, 17.67], [-7.77, 2.24, 18.21], [-7.77, 8.04, 18.38], [-5.83, 5.4, 18.54], [-5.83, 3.15, 19.08], [-7.77, 1.81, 20.48], [-5.83, 8.0, 21.02], [-7.77, 5.36, 21.19], [-5.83, 2.72, 21.35], [-5.83, 0.47, 21.89], [-5.81, 7.68, 23.35], [-5.8, 5.35, 24.19], [-7.76, 2.69, 24.01], [-5.84, 0.01, 24.12], [-7.74, 6.33, 24.68], [-5.84, 4.76, 26.25], [-6.55, 2.84, 26.53], [-6.09, 8.15, 27.71], [-7.77, 5.17, 28.92], [-5.96, 2.78, 29.33], [-1.97, 6.69, 6.54], [-1.97, 4.45, 7.07], [-3.9, 1.99, 7.33], [-3.96, 7.52, 7.37], [-3.9, 5.38, 7.88], [-1.95, 4.14, 9.26], [-1.95, 1.85, 9.67], [-1.92, 7.63, 9.9], [-3.9, 4.98, 10.22], [-3.89, 2.8, 10.69], [-1.94, 1.41, 12.05], [-3.88, 7.6, 12.58], [-1.94, 4.96, 12.75], [-3.88, 2.32, 12.92], [-3.88, 0.07, 13.46], [-3.88, 7.17, 14.86], [-3.88, 4.92, 15.4], [-1.94, 2.28, 15.56], [-1.94, 8.08, 15.73], [-1.94, 5.83, 16.27], [-3.88, 4.49, 17.67], [-3.88, 2.24, 18.21], [-3.88, 8.04, 18.38], [-1.94, 5.4, 18.54], [-1.94, 3.15, 19.08], [-3.88, 1.81, 20.48], [-1.94, 8.0, 21.02], [-3.88, 5.36, 21.19], [-1.94, 2.72, 21.35], [-1.94, 0.47, 21.89], [-1.97, 7.66, 23.26], [-2.07, 5.36, 23.74], [-3.82, 2.7, 24.2], [-1.91, 0.02, 24.01], [-3.82, 6.35, 24.68], [-1.68, 4.7, 26.05], [-1.9, 2.63, 26.2], [-4.57, 0.93, 27.65], [-3.18, 6.44, 28.68], [-2.39, 3.1, 28.52], [-9.74, 6.69, 6.54], [-9.73, 4.45, 7.07], [-0.01, 1.99, 7.33], [-0.08, 7.52, 7.37], [-0.02, 5.38, 7.88], [-9.72, 4.14, 9.26], [-9.72, 1.85, 9.67], [-9.69, 7.63, 9.9], [-0.01, 4.98, 10.22], [-0.01, 2.8, 10.69], [-9.71, 1.41, 12.05], [-0.0, 7.6, 12.58], [-9.71, 4.96, 12.75], [-0.0, 2.32, 12.92], [-0.0, 0.07, 13.46], [-0.0, 7.17, 14.86], [-0.0, 4.92, 15.4], [-9.71, 2.28, 15.56], [-9.71, 8.08, 15.73], [-9.71, 5.83, 16.27], [-0.0, 4.49, 17.67], [-0.0, 2.24, 18.21], [-0.0, 8.04, 18.38], [-9.71, 5.4, 18.54], [-9.71, 3.15, 19.08], [-0.0, 1.81, 20.48], [-9.71, 8.0, 21.02], [0.0, 5.36, 21.19], [-9.71, 2.72, 21.35], [-9.71, 0.47, 21.89], [-9.7, 7.61, 23.33], [-9.58, 5.27, 24.1], [-0.05, 2.56, 24.03], [-9.71, 0.02, 24.13], [-0.1, 6.3, 24.48], [-9.97, 5.13, 26.19], [-9.39, 2.08, 28.17], [1.69, 8.13, 28.56], [-0.1, 6.04, 26.7], [0.18, 4.72, 28.59], [-2.89, 6.52, 41.46], [-5.15, 7.04, 41.26], [-3.46, 4.49, 40.5], [-6.52, 0.51, 39.95], [-3.23, 7.0, 39.27], [-1.87, 5.03, 38.68], [-5.73, 7.8, 38.19], [-3.97, 5.24, 37.31], [-3.62, 7.56, 36.86], [-1.49, 4.47, 36.2], [-2.86, 6.44, 35.53], [-5.22, 7.06, 35.09], [-3.47, 4.53, 34.21], [-6.55, 0.53, 33.75], [-3.23, 6.98, 33.08], [-1.88, 5.04, 32.39], [-5.76, 7.81, 31.96], [-3.97, 5.18, 31.16], [-3.66, 7.56, 30.82], [-1.37, 4.21, 29.82], [-0.17, 8.21, 41.46], [-4.38, 0.28, 41.26], [-0.74, 6.18, 40.5], [-3.8, 2.2, 39.95], [-2.46, 0.25, 39.27], [0.85, 6.71, 38.68], [-4.96, 1.05, 38.19], [-1.25, 6.93, 37.31], [-2.84, 0.8, 36.86], [1.23, 6.16, 36.2], [-0.14, 8.13, 35.53], [-4.44, 0.3, 35.1], [-0.75, 6.21, 34.21], [-3.85, 2.22, 33.79], [-2.46, 0.23, 33.12], [0.83, 6.75, 32.35], [-4.96, 1.03, 32.02], [-1.25, 6.93, 31.1], [-2.91, 0.84, 30.92], [1.13, 5.91, 29.85], [-5.61, 4.83, 41.46], [-7.87, 5.35, 41.26], [-6.18, 2.81, 40.5], [-7.3, 7.26, 39.95], [-5.95, 5.32, 39.27], [-4.59, 3.34, 38.68], [-8.45, 6.11, 38.19], [-6.69, 3.56, 37.31], [-6.34, 5.87, 36.86], [-4.21, 2.78, 36.2], [-5.58, 4.75, 35.53], [-7.93, 5.37, 35.09], [-6.19, 2.83, 34.21], [-7.32, 7.29, 33.74], [-5.96, 5.31, 33.11], [-4.61, 3.33, 32.45], [-8.47, 6.13, 31.98], [-6.65, 3.53, 31.11], [-6.37, 5.88, 30.84], [-3.93, 2.55, 29.67], [-8.33, 3.14, 41.46], [-10.59, 3.66, 41.26], [-8.9, 1.12, 40.5], [-10.02, 5.57, 39.95], [-8.67, 3.63, 39.27], [-7.31, 1.65, 38.68], [0.48, 4.42, 38.19], [-9.41, 1.87, 37.31], [-9.06, 4.18, 36.86], [-6.93, 1.09, 36.2], [-8.3, 3.07, 35.53], [-10.64, 3.68, 35.11], [-8.9, 1.14, 34.19], [-10.04, 5.61, 33.77], [-8.66, 3.62, 33.1], [-7.31, 1.66, 32.41], [0.48, 4.43, 32.07], [-9.38, 1.88, 31.1], [-9.11, 4.2, 30.86], [-6.67, 0.89, 29.62], [-11.05, 1.45, 41.46], [-1.66, 1.97, 41.26], [-9.67, 7.87, 40.5], [-1.08, 3.89, 39.95], [0.26, 1.94, 39.27], [-8.08, 8.4, 38.68], [-2.24, 2.73, 38.19], [-0.48, 0.18, 37.31], [-0.12, 2.49, 36.86], [-7.7, 7.84, 36.2], [-11.02, 1.38, 35.53], [-1.72, 1.99, 35.11], [-9.68, 7.9, 34.19], [-1.12, 3.91, 33.8], [0.27, 1.93, 33.13], [-8.11, 8.43, 32.34], [-2.26, 2.73, 32.08], [-0.54, 0.25, 31.06], [-0.19, 2.55, 30.97], [-7.65, 7.87, 29.82]], "relaxed_positions_A": [[-5.86, 6.69, 6.54], [-5.85, 4.45, 7.07], [-7.78, 1.99, 7.33], [-7.85, 7.52, 7.37], [-7.79, 5.38, 7.88], [-5.84, 4.14, 9.26], [-5.83, 1.85, 9.67], [-5.8, 7.63, 9.9], [-7.78, 4.98, 10.22], [-7.78, 2.8, 10.69], [-5.83, 1.41, 12.05], [-7.77, 7.6, 12.58], [-5.83, 4.96, 12.75], [-7.77, 2.32, 12.92], [-7.77, 0.07, 13.46], [-7.77, 7.17, 14.86], [-7.77, 4.92, 15.4], [-5.83, 2.28, 15.56], [-5.83, 8.08, 15.73], [-5.83, 5.83, 16.27], [-7.77, 4.49, 17.67], [-7.77, 2.24, 18.21], [-7.77, 8.04, 18.38], [-5.83, 5.4, 18.54], [-5.83, 3.15, 19.08], [-7.77, 1.81, 20.48], [-5.83, 8.0, 21.02], [-7.77, 5.36, 21.19], [-5.83, 2.72, 21.35], [-5.83, 0.47, 21.89], [-5.82, 7.68, 23.34], [-5.83, 5.32, 24.29], [-7.79, 2.69, 23.94], [-5.85, 0.01, 24.12], [-7.76, 6.34, 24.69], [-5.95, 4.73, 26.34], [-6.61, 2.75, 26.56], [-6.08, 8.11, 27.68], [-7.74, 5.19, 28.86], [-5.99, 2.81, 29.23], [-1.97, 6.69, 6.54], [-1.97, 4.45, 7.07], [-3.9, 1.99, 7.33], [-3.96, 7.52, 7.37], [-3.9, 5.38, 7.88], [-1.95, 4.14, 9.26], [-1.95, 1.85, 9.67], [-1.92, 7.63, 9.9], [-3.9, 4.98, 10.22], [-3.89, 2.8, 10.69], [-1.94, 1.41, 12.05], [-3.88, 7.6, 12.58], [-1.94, 4.96, 12.75], [-3.88, 2.32, 12.92], [-3.88, 0.07, 13.46], [-3.88, 7.17, 14.86], [-3.88, 4.92, 15.4], [-1.94, 2.28, 15.56], [-1.94, 8.08, 15.73], [-1.94, 5.83, 16.27], [-3.88, 4.49, 17.67], [-3.88, 2.24, 18.21], [-3.88, 8.04, 18.38], [-1.94, 5.4, 18.54], [-1.94, 3.15, 19.08], [-3.88, 1.81, 20.48], [-1.94, 8.0, 21.02], [-3.88, 5.36, 21.19], [-1.94, 2.72, 21.35], [-1.94, 0.47, 21.89], [-1.97, 7.67, 23.26], [-2.08, 5.36, 23.8], [-3.82, 2.7, 24.19], [-1.91, 0.04, 24.01], [-3.83, 6.35, 24.72], [-1.68, 4.71, 26.05], [-1.89, 2.65, 26.25], [-4.54, 0.94, 27.65], [-3.2, 6.52, 28.68], [-2.42, 3.18, 28.48], [-9.74, 6.69, 6.54], [-9.73, 4.45, 7.07], [-0.01, 1.99, 7.33], [-0.08, 7.52, 7.37], [-0.02, 5.38, 7.88], [-9.72, 4.14, 9.26], [-9.72, 1.85, 9.67], [-9.69, 7.63, 9.9], [-0.01, 4.98, 10.22], [-0.01, 2.8, 10.69], [-9.71, 1.41, 12.05], [0.0, 7.6, 12.58], [-9.71, 4.96, 12.75], [0.0, 2.32, 12.92], [0.0, 0.07, 13.46], [0.0, 7.17, 14.86], [0.0, 4.92, 15.4], [-9.71, 2.28, 15.56], [-9.71, 8.08, 15.73], [-9.71, 5.83, 16.27], [0.0, 4.49, 17.67], [0.0, 2.24, 18.21], [0.0, 8.04, 18.38], [-9.71, 5.4, 18.54], [-9.71, 3.15, 19.08], [0.0, 1.81, 20.48], [-9.71, 8.0, 21.02], [0.0, 5.36, 21.19], [-9.71, 2.72, 21.35], [-9.71, 0.47, 21.89], [-9.71, 7.61, 23.32], [-9.61, 5.27, 24.13], [-0.04, 2.57, 23.99], [-9.7, 0.03, 24.13], [-0.11, 6.31, 24.48], [-9.99, 5.2, 26.21], [-9.45, 2.1, 28.1], [1.75, 8.12, 28.5], [-0.13, 6.1, 26.73], [0.16, 4.75, 28.54], [-2.86, 6.52, 41.45], [-5.13, 7.03, 41.24], [-3.43, 4.49, 40.48], [-6.49, 0.5, 39.93], [-3.21, 7.0, 39.25], [-1.84, 5.02, 38.67], [-5.71, 7.8, 38.18], [-3.95, 5.24, 37.3], [-3.59, 7.55, 36.85], [-1.46, 4.46, 36.19], [-2.83, 6.44, 35.52], [-5.18, 7.05, 35.08], [-3.45, 4.52, 34.2], [-6.53, 0.53, 33.73], [-3.21, 6.97, 33.06], [-1.84, 5.03, 32.36], [-5.74, 7.82, 31.96], [-3.95, 5.16, 31.15], [-3.64, 7.57, 30.8], [-1.4, 4.24, 29.81], [-0.14, 8.21, 41.45], [-4.35, 0.28, 41.24], [-0.71, 6.18, 40.48], [-3.77, 2.19, 39.93], [-2.43, 0.24, 39.25], [0.88, 6.71, 38.67], [-4.93, 1.04, 38.18], [-1.23, 6.93, 37.3], [-2.81, 0.8, 36.85], [1.26, 6.15, 36.19], [-0.11, 8.13, 35.52], [-4.42, 0.29, 35.07], [-0.72, 6.21, 34.18], [-3.82, 2.23, 33.77], [-2.43, 0.22, 33.1], [0.87, 6.75, 32.31], [-4.94, 1.04, 31.99], [-1.2, 6.94, 31.09], [-2.9, 0.85, 30.86], [1.15, 5.9, 29.8], [-5.58, 4.83, 41.45], [-7.85, 5.35, 41.24], [-6.15, 2.8, 40.48], [-7.27, 7.26, 39.93], [-5.93, 5.31, 39.25], [-4.56, 3.33, 38.67], [-8.43, 6.11, 38.18], [-6.67, 3.55, 37.3], [-6.31, 5.86, 36.85], [-4.18, 2.77, 36.19], [-5.55, 4.75, 35.52], [-7.9, 5.37, 35.08], [-6.17, 2.83, 34.19], [-7.3, 7.29, 33.74], [-5.93, 5.3, 33.08], [-4.57, 3.32, 32.42], [-8.44, 6.13, 31.96], [-6.58, 3.53, 31.05], [-6.34, 5.91, 30.8], [-3.97, 2.58, 29.66], [-8.3, 3.14, 41.45], [-10.56, 3.66, 41.24], [-8.87, 1.11, 40.48], [-9.99, 5.57, 39.93], [-8.65, 3.62, 39.25], [-7.28, 1.64, 38.67], [0.51, 4.42, 38.18], [-9.38, 1.86, 37.3], [-9.03, 4.18, 36.85], [-6.9, 1.09, 36.19], [-8.27, 3.06, 35.52], [-10.62, 3.68, 35.09], [-8.88, 1.14, 34.18], [-10.0, 5.6, 33.76], [-8.63, 3.61, 33.07], [-7.28, 1.66, 32.34], [0.5, 4.44, 32.04], [-9.34, 1.87, 31.06], [-9.07, 4.2, 30.8], [-6.65, 0.9, 29.63], [-11.02, 1.45, 41.45], [-1.63, 1.97, 41.24], [-9.65, 7.87, 40.48], [-1.06, 3.88, 39.93], [0.29, 1.93, 39.25], [-8.06, 8.4, 38.67], [-2.21, 2.73, 38.18], [-0.45, 0.17, 37.3], [-0.09, 2.49, 36.85], [-7.68, 7.84, 36.19], [-10.99, 1.37, 35.52], [-1.69, 1.99, 35.09], [-9.66, 7.9, 34.17], [-1.08, 3.91, 33.78], [0.3, 1.92, 33.1], [-8.09, 8.44, 32.32], [-2.23, 2.73, 32.05], [-0.51, 0.26, 31.02], [-0.17, 2.57, 30.89], [-7.6, 7.88, 29.79]], "largest_force_eV_per_A": 0.078}, "notes_on_the_results": {"warnings": ["The Fermi level has reached r²SCAN's own conduction band, whose carriers hold it back, so the barriers are less sure. The edges are read just behind the relaxed atoms.", "The joined cell has rearranged, moving an atom of O in Bi₂O₂Se by 2.6 Å, and another search could end elsewhere.", "The crystals have begun to react or mix, and the values include that. These atoms have lost at least half of their shortest bonds to their own crystal, and are bonded to the other: 2 Bi of Bi₂O₂Se (from O to B), 2 O of Bi₂O₂Se (from Bi to Ta) and 1 Bi of Bi₂O₂Se (from O to Ta).", "The comparison with measurements had no search of the whole zone, and took every spin–orbit shift from r²SCAN, so it doesn't test how the edges of Bi₂O₂Se are found here.", "Another pair of endings ties with the first, in this ranking or in the potential's alone, so its values could have come first."], "why_null": "Values of electron_barrier_eV, hole_barrier_eV, interface_dipole_eV and other_endings that aren't known to be sound are left out."}, "run_times": ["structure search with the learned potential PET-MAD and D3 (220 atoms): 683 s on 16 vCPUs (AMD EPYC).", "r²SCAN+rVV10 potentials and edges of a bulk crystal in our DFT code (5 atoms): 5 s on 16 vCPUs (AMD EPYC).", "HSE06 band edges of a bulk crystal in our DFT code (5 atoms): 6 s on 16 vCPUs (AMD EPYC).", "r²SCAN+rVV10 relaxation of a slab in our DFT code, 7 runs (100 to 220 atoms): 106 to 2,034 s each on 16 vCPUs (AMD EPYC, Intel Xeon).", "r²SCAN+rVV10 single point of a slab in our DFT code, 3 runs (220 atoms): 456 to 1,007 s each on 60 vCPUs (Intel Xeon).", "r²SCAN+rVV10 single point of a slab in our DFT code, 4 runs (100 to 120 atoms): 54 to 361 s each on 16 vCPUs (AMD EPYC, Intel Xeon).", "HSE06 band edges of Bi₂O₂Se, at listed points and over the zone, in our DFT code (5 atoms): 14 s on 16 vCPUs (AMD EPYC).", "HSE06 band edges of Bi₂O₂Se over the zone, without and with spin–orbit coupling, each started from r²SCAN, in our DFT code (5 atoms): 34 s on 16 vCPUs (Intel Xeon)."]}